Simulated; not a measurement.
{"material": "Imma SiB₃(010) on P-3m1 TiS₂(0001)", "family": "junctions of semiconductors and insulators", "design": {"substrate": "TiS2", "film": "SiB3", "fit": 1}, "method": "One abrupt interface between two stoichiometric slabs in vacuum, at 0 K, with the film strained to the substrate. Indices are on the axes of each space group's standard setting. Each crystal was relaxed beforehand in r²SCAN+rVV10 in VASP. The learned potential PET-MAD ranked its faces and endings, and with D3 chose the arrangement, and but for magnetic metals and some other magnets set the film's thinning and inner displacements and each slab's far face, which DFT holds as they are. r²SCAN+rVV10 in our DFT code (PAW, 480 eV, dipole correction) relaxed up to 6 Å on each side of the interface, and the same atoms of each slab alone, for up to three pairs of endings. The values are those of the pair with the highest work of separation less the cost of its two cuts, which is the potential's less what the bare slabs gain in DFT. That pair's bare film is then compared, by its shape, with a table, made once beforehand, of the substrates that this library's calculations relaxed for the same cut of its face. Here the most like of them lies clearly above the lowest in a cell that tiles this one, of those with no more paired anions. So the film is also started from that lowest slab, strained to fit, and relaxed and run in the same way as the search's. It ends 0.09 J/m² lower, so the work of separation, the film's bare levels and the dipole are that film's. The field that carries the film's band edges to the interface in the joined cell is still fitted with the search's own film. Band edges are those of the unstrained bulk crystals in HSE06, plus any spin–orbit shift, lined up by the atoms' potentials in each slab's middle, and followed to the interface along any field there.", "check_against_measurements": {"summary": "The valence offsets were compared with published measurements on 103 pairs, whatever face was measured, and the conduction offsets on 40, many of them derived from measured gaps. They were 0.91 and 0.93 eV off (root mean square). Half of the valence offsets were within 0.38 eV, but 19 missed by over 1 eV, and the worst by 3.9 eV. Sorted afterwards, those with a face that is said to be made neutral by a partly filled plane, or with a warning of a field, did no better than predicting no change, and those with a gap of over 6 eV were about 1.2 eV off. The work and the dipole are unchecked. About a fifth of the library was added after this comparison: most of its magnets, ordered alloys and semimetals, every crystal of over 24 atoms, and those with Pr, Nd or a noble gas.", "properties": {"valence offset": {"bar": "missed, with a mean error in a change of 0.92 eV, against a bar of 0.35 and 1.76 for predicting no change", "least_change_taken_as_resolved": "0.95 eV"}, "conduction offset": {"bar": "missed, with a mean error in a change of 0.70 eV, against a bar of 0.35 and 1.42 for predicting no change", "least_change_taken_as_resolved": "0.95 eV"}}}, "known_limit": "Our DFT code often warns that a k-mesh, which is shifted off Γ, lacks the crystal's symmetry. For 107 bulk crystals with that warning, the HSE06 gaps were within 0.1 eV of VASP's. Its effect on the slabs is untested.", "warnings": ["Only those faces of SiB₃ that have small cells were tried, so it may have one of lower energy.", "Nothing tests how far the two crystals would react in time, or whether this interface could be grown. Other faces, endings or oxygen contents can give very different values."], "caution": "Some of these results are doubtful; see the notes after them.", "substrate": {"formula": "TiS2", "space_group": "P-3m1", "lattice_lengths_A": [3.412, 3.412, 5.724], "face": "(0001)", "cells_in_the_ending": 1, "outer_planes_before_relaxing": "S, Ti at 1.4 Å, S at 2.8 Å", "on_the_relaxed_bare_face": "each element's outermost atom lies at a depth of 0.0 Å for S and 1.4 Å for Ti", "hse06_gap_eV": 0.61, "r2scan_rvv10_gap_without_spin_orbit_coupling_eV": 0.12, "spin_orbit_coupling_included": false, "bare_ionisation_energy_eV": 6.28, "bare_electron_affinity_eV": 5.67}, "film": {"formula": "SiB3", "space_group": "Imma", "lattice_lengths_A": [8.352, 12.542, 6.2], "face": "(010)", "cells_in_the_ending": 1, "outer_planes_before_relaxing": "Si₂, Si₂ at 1.2 Å, B₄ at 1.7 Å, B₄ at 2.2 Å (the cut goes through a plane of Si₄, and leaves it partly filled, with Si₂)", "on_the_relaxed_bare_face": "each element's outermost atom lies at a depth of 0.0 Å for Si and 1.3 Å for B", "note": "The lattice lengths are the unstrained crystal's, and the bare levels the strained film's.", "hse06_gap_eV": 2.15, "r2scan_rvv10_gap_without_spin_orbit_coupling_eV": 1.53, "spin_orbit_coupling_included": false, "bare_ionisation_energy_eV": 5.81, "bare_electron_affinity_eV": 3.66}, "fit": "2 cells of SiB₃(010) on 10 of TiS₂(0001), with [001] along [1-100], in 100.8 Å² and 376 atoms; the film is strained by +2.1% and −4.7% in the plane and +0.7% along its normal", "values": {"valence_offset_eV": -0.65, "conduction_offset_eV": 0.88, "work_of_separation_J_per_m2": null, "shortest_distance_across_A": 2.16, "interface_dipole_eV": -1.13, "alignment": "straddling (type I), with the lower conduction edge in TiS₂ and the higher valence edge in TiS₂"}, "standard_errors": {"valence_offset_eV": 0.06, "conduction_offset_eV": 0.06, "interface_dipole_eV": 0.06}, "definitions": {"valence_offset_eV": "The film's valence edge less the substrate's.", "conduction_offset_eV": "The film's conduction edge less the substrate's.", "work_of_separation_J_per_m2": "The energy to part the interface into two relaxed slabs, with the film still strained.", "shortest_distance_across_A": "The shortest distance between an atom of the substrate and one of the film.", "interface_dipole_eV": "How far joining raises the film's levels against the substrate's, from where a common vacuum level puts them.", "standard_errors": "Rough allowances for tied endings, a field in a slab, charge in r²SCAN's bands or a semimetal's gap on the k-mesh. They aren't statistical, and leave out the method's own error."}, "search": ["TiS₂ ends, before relaxing and in one cell of its face, in S, Ti at 1.4 Å, S at 2.8 Å", "SiB₃ ends, before relaxing and in one cell of its face, in Si₂, Si₂ at 1.2 Å, B₄ at 1.7 Å, B₄ at 2.2 Å (the cut goes through a plane of Si₄, and leaves it partly filled, with Si₂)"], "other_endings": [], "bonding": "shortest distance across 2.16 Å (Si–S, the film's atom first); contacts within 1.17 times their covalent radii and 0.7 Å of both atoms' shortest: Si–S 6.0 per nm² at 2.16–2.22 Å, B–S 2.0 per nm² at 2.17–2.18 Å", "structure": {"cell_A": [[0.0, 5.91, 0.0], [-17.061, 0.0, 0.0], [0.0, 0.0, 60.48]], "symbols": "S Ti S S Ti S S Ti S S Ti S S Ti S S Ti S S Ti S S Ti S S Ti S S Ti S S Ti S S Ti S S Ti S S Ti S S Ti S S Ti S S Ti S S Ti S S Ti S S Ti S S Ti S S Ti S S Ti S S Ti S S Ti S S Ti S S Ti S S Ti S S Ti S S Ti S S Ti S S Ti S S Ti S S Ti S S Ti S S Ti S S Ti S S Ti S S Ti S S Ti S Si Si Si Si B B B B B B B B B B B B B B B B B B B B B B B B Si Si Si Si Si Si Si Si B B B B B B B B B B B B B B B B B B B B B B B B Si Si Si Si Si Si Si Si B B B B B B B B B B B B B B B B B B B B B B B B Si Si Si Si Si Si Si Si B B B B B B B B B B B B B B B B B B B B B B B B Si Si Si Si Si Si Si Si B B B B B B B B B B B B B B B B B B B B B B B B Si Si Si Si Si Si Si Si B B B B B B B B B B B B B B B B B B B B B B B B Si Si Si Si Si Si Si Si B B B B B B B B B B B B B B B B B B B B B B B B Si Si Si Si Si Si Si Si B B B B B B B B B B B B B B B B B B B B B B B B Si Si Si Si", "substrate_atoms": 120, "positions_from_the_learned_potential_A": [[-11.94, 0.98, 6.93], [-13.65, 5.9, 8.34], [-13.65, 1.97, 9.74], [-11.94, 0.98, 12.65], [-13.65, 0.0, 14.06], [-13.65, 1.97, 15.47], [-11.94, 0.98, 18.38], [-13.65, 0.0, 19.79], [-13.65, 1.97, 21.19], [-11.92, 0.89, 24.03], [-13.75, 0.14, 25.54], [-13.57, 2.05, 27.03], [-13.65, 3.93, 6.93], [-15.36, 2.94, 8.34], [-15.36, 4.92, 9.74], [-13.65, 3.94, 12.65], [-15.35, 2.96, 14.06], [-15.35, 4.93, 15.47], [-13.65, 3.94, 18.38], [-15.35, 2.96, 19.79], [-15.35, 4.93, 21.19], [-13.66, 4.04, 24.11], [-15.25, 3.11, 25.55], [-15.41, 5.01, 27.04], [-8.53, 0.98, 6.93], [-10.24, 5.9, 8.34], [-10.24, 1.97, 9.74], [-8.53, 0.98, 12.65], [-10.24, 0.0, 14.06], [-10.24, 1.97, 15.47], [-8.53, 0.98, 18.38], [-10.24, 0.0, 19.79], [-10.24, 1.97, 21.19], [-8.29, 1.01, 24.23], [-10.06, 5.79, 25.23], [-10.27, 1.84, 26.67], [-10.24, 3.93, 6.93], [-11.95, 2.94, 8.34], [-11.94, 4.92, 9.74], [-10.24, 3.94, 12.65], [-11.94, 2.96, 14.06], [-11.94, 4.93, 15.47], [-10.24, 3.94, 18.38], [-11.94, 2.96, 19.79], [-11.94, 4.93, 21.19], [-10.07, 3.81, 24.06], [-11.97, 2.86, 25.26], [-11.83, 4.91, 26.68], [-5.12, 0.98, 6.93], [-6.83, 5.9, 8.34], [-6.83, 1.97, 9.74], [-5.12, 0.98, 12.65], [-6.82, 0.0, 14.06], [-6.82, 1.97, 15.47], [-5.12, 0.98, 18.38], [-6.82, 0.0, 19.79], [-6.82, 1.97, 21.19], [-5.2, 1.18, 24.4], [-6.65, 0.2, 25.94], [-6.91, 2.04, 27.59], [-6.83, 3.93, 6.93], [-8.54, 2.94, 8.34], [-8.53, 4.92, 9.74], [-6.82, 3.94, 12.65], [-8.53, 2.96, 14.06], [-8.53, 4.93, 15.47], [-6.82, 3.94, 18.38], [-8.53, 2.96, 19.79], [-8.53, 4.93, 21.19], [-6.75, 4.1, 24.41], [-8.34, 2.9, 25.64], [-8.43, 4.93, 26.98], [-1.71, 0.98, 6.93], [-3.42, 5.9, 8.34], [-3.41, 1.97, 9.74], [-1.71, 0.98, 12.65], [-3.41, 0.0, 14.06], [-3.41, 1.97, 15.47], [-1.71, 0.98, 18.38], [-3.41, 0.0, 19.79], [-3.41, 1.97, 21.19], [-1.85, 0.95, 24.08], [-3.63, 0.02, 25.63], [-3.48, 2.03, 26.98], [-3.41, 3.93, 6.93], [-5.12, 2.94, 8.34], [-5.12, 4.92, 9.74], [-3.41, 3.94, 12.65], [-5.12, 2.96, 14.06], [-5.12, 4.93, 15.47], [-3.41, 3.94, 18.38], [-5.12, 2.96, 19.79], [-5.12, 4.93, 21.19], [-3.64, 4.0, 24.25], [-5.29, 3.16, 25.95], [-5.02, 5.01, 27.58], [-15.36, 0.98, 6.93], [-0.0, 5.9, 8.34], [-0.0, 1.97, 9.74], [-15.35, 0.98, 12.65], [0.0, 0.0, 14.06], [-0.0, 1.97, 15.47], [-15.35, 0.98, 18.38], [0.0, 0.0, 19.79], [-0.0, 1.97, 21.19], [-15.31, 1.11, 24.1], [-16.98, 5.87, 25.28], [-0.07, 1.97, 26.7], [-0.0, 3.93, 6.93], [-1.71, 2.94, 8.34], [-1.71, 4.92, 9.74], [-17.06, 3.94, 12.65], [-1.71, 2.96, 14.06], [-1.71, 4.93, 15.47], [-17.06, 3.94, 18.38], [-1.71, 2.96, 19.79], [-1.71, 4.93, 21.19], [-17.05, 3.91, 24.01], [-1.8, 2.94, 25.24], [-1.67, 5.03, 26.67], [-6.08, 2.09, 53.55], [-5.99, 4.45, 53.24], [-4.27, 1.99, 52.22], [-7.92, 4.97, 52.26], [-4.77, 4.92, 51.65], [-0.32, 2.04, 51.5], [-3.05, 4.93, 51.51], [-7.12, 2.03, 51.65], [-3.87, 0.42, 51.14], [-8.07, 0.63, 51.15], [-3.84, 3.53, 51.08], [-8.07, 3.42, 51.08], [-5.31, 5.89, 50.21], [-1.04, 1.07, 50.27], [-2.35, 5.9, 50.27], [-6.61, 1.05, 50.21], [-2.34, 4.02, 50.23], [-6.61, 2.94, 50.16], [-5.3, 4.0, 50.17], [-1.04, 2.93, 50.22], [-3.82, 0.43, 49.35], [-8.11, 0.61, 49.35], [-3.8, 3.61, 49.31], [-8.1, 3.35, 49.31], [-2.88, 4.97, 48.82], [-7.19, 1.98, 48.8], [-4.73, 4.97, 48.8], [-0.5, 1.98, 48.81], [-3.82, 2.03, 48.23], [-8.09, 4.93, 48.22], [-1.88, 5.29, 47.08], [-1.5, 1.66, 47.07], [-5.78, 5.29, 47.07], [-6.13, 1.66, 47.08], [-8.09, 4.93, 45.9], [-3.82, 2.03, 45.9], [-0.48, 1.99, 45.34], [-4.76, 4.96, 45.34], [-7.15, 2.0, 45.34], [-2.9, 4.96, 45.34], [-8.08, 3.34, 44.82], [-3.83, 3.61, 44.81], [-8.09, 0.62, 44.79], [-3.82, 0.42, 44.79], [-1.03, 2.93, 43.93], [-5.3, 4.02, 43.92], [-6.61, 2.93, 43.92], [-2.35, 4.02, 43.93], [-6.61, 1.06, 43.9], [-2.34, 5.89, 43.91], [-1.04, 1.06, 43.91], [-5.3, 5.89, 43.9], [-8.09, 3.38, 43.04], [-3.82, 3.58, 43.04], [-8.1, 0.66, 43.01], [-3.81, 0.39, 43.02], [-7.17, 2.01, 42.49], [-2.88, 4.95, 42.5], [-0.5, 2.01, 42.49], [-4.74, 4.94, 42.49], [-8.09, 4.98, 41.93], [-3.82, 1.97, 41.93], [-6.14, 2.33, 40.76], [-5.77, 4.62, 40.76], [-1.52, 2.33, 40.76], [-1.87, 4.62, 40.76], [-3.83, 1.97, 39.58], [-8.09, 4.98, 39.59], [-4.74, 4.94, 39.02], [-0.49, 2.0, 39.02], [-2.88, 4.95, 39.02], [-7.17, 2.01, 39.02], [-3.81, 0.39, 38.5], [-8.1, 0.65, 38.5], [-3.82, 3.58, 38.47], [-8.09, 3.37, 38.48], [-5.3, 5.89, 37.61], [-1.04, 1.06, 37.6], [-2.34, 5.89, 37.6], [-6.61, 1.06, 37.61], [-2.35, 4.02, 37.58], [-6.61, 2.93, 37.59], [-5.3, 4.02, 37.59], [-1.03, 2.93, 37.58], [-3.82, 0.42, 36.72], [-8.09, 0.62, 36.72], [-3.83, 3.61, 36.7], [-8.08, 3.34, 36.7], [-2.9, 4.96, 36.17], [-7.15, 1.99, 36.18], [-4.76, 4.96, 36.18], [-0.48, 1.99, 36.18], [-3.82, 2.03, 35.61], [-8.09, 4.93, 35.61], [-1.88, 5.29, 34.44], [-1.5, 1.66, 34.44], [-5.78, 5.29, 34.44], [-6.13, 1.66, 34.44], [-8.04, 4.91, 33.2], [-3.88, 2.04, 33.2], [-0.5, 1.99, 32.73], [-4.79, 4.98, 32.53], [-7.12, 1.97, 32.53], [-2.92, 4.97, 32.65], [-8.08, 3.34, 32.05], [-3.84, 3.61, 32.04], [-8.08, 0.59, 32.03], [-3.83, 0.45, 32.03], [-0.9, 2.93, 31.28], [-5.28, 4.03, 31.01], [-6.64, 2.93, 31.02], [-2.28, 4.01, 31.26], [-6.64, 1.05, 31.0], [-2.28, 0.01, 31.26], [-0.9, 1.04, 31.27], [-5.27, 5.91, 31.0], [-16.34, 3.37, 30.53], [-3.71, 3.59, 30.24], [-8.21, 0.61, 30.23], [-3.69, 0.43, 30.24], [-7.4, 2.0, 29.6], [-2.72, 4.97, 29.85], [-0.06, 1.97, 29.99], [-4.52, 4.97, 29.59], [-15.67, 4.95, 29.47], [-3.29, 2.0, 29.17], [-1.12, 2.36, 28.51], [-1.15, 4.64, 28.7], [-14.61, 2.09, 53.55], [-14.52, 4.45, 53.24], [-12.8, 1.99, 52.22], [-16.45, 4.97, 52.26], [-13.3, 4.92, 51.65], [-8.85, 2.04, 51.5], [-11.58, 4.93, 51.51], [-15.65, 2.03, 51.65], [-12.4, 0.42, 51.14], [-16.6, 0.63, 51.15], [-12.37, 3.53, 51.08], [-16.6, 3.42, 51.08], [-13.84, 5.89, 50.21], [-9.57, 1.07, 50.27], [-10.88, 5.9, 50.27], [-15.14, 1.05, 50.21], [-10.87, 4.02, 50.23], [-15.14, 2.94, 50.16], [-13.83, 4.0, 50.17], [-9.57, 2.93, 50.22], [-12.35, 0.43, 49.35], [-16.64, 0.61, 49.35], [-12.33, 3.61, 49.31], [-16.63, 3.35, 49.31], [-11.41, 4.97, 48.82], [-15.72, 1.98, 48.8], [-13.26, 4.97, 48.8], [-9.03, 1.98, 48.81], [-12.35, 2.03, 48.23], [-16.62, 4.93, 48.22], [-10.41, 5.29, 47.08], [-10.03, 1.66, 47.07], [-14.32, 5.29, 47.07], [-14.66, 1.66, 47.08], [-16.62, 4.93, 45.9], [-12.35, 2.03, 45.9], [-9.01, 1.99, 45.34], [-13.29, 4.96, 45.34], [-15.68, 2.0, 45.34], [-11.43, 4.96, 45.34], [-16.61, 3.34, 44.82], [-12.36, 3.61, 44.81], [-16.62, 0.62, 44.79], [-12.35, 0.42, 44.79], [-9.56, 2.93, 43.93], [-13.83, 4.02, 43.92], [-15.14, 2.93, 43.92], [-10.88, 4.02, 43.93], [-15.14, 1.06, 43.9], [-10.87, 5.89, 43.91], [-9.57, 1.06, 43.91], [-13.83, 5.89, 43.9], [-16.62, 3.38, 43.04], [-12.35, 3.58, 43.04], [-16.63, 0.66, 43.01], [-12.34, 0.39, 43.02], [-15.7, 2.01, 42.49], [-11.41, 4.95, 42.5], [-9.03, 2.01, 42.49], [-13.28, 4.94, 42.49], [-16.62, 4.98, 41.93], [-12.36, 1.97, 41.93], [-14.67, 2.33, 40.76], [-14.3, 4.62, 40.76], [-10.05, 2.33, 40.76], [-10.4, 4.62, 40.76], [-12.36, 1.97, 39.58], [-16.62, 4.98, 39.59], [-13.27, 4.94, 39.02], [-9.03, 2.0, 39.02], [-11.42, 4.95, 39.02], [-15.7, 2.01, 39.02], [-12.34, 0.39, 38.5], [-16.63, 0.65, 38.5], [-12.35, 3.58, 38.47], [-16.62, 3.37, 38.48], [-13.83, 5.89, 37.61], [-9.57, 1.06, 37.6], [-10.87, 5.89, 37.6], [-15.14, 1.06, 37.61], [-10.88, 4.02, 37.58], [-15.14, 2.93, 37.59], [-13.83, 4.02, 37.59], [-9.56, 2.93, 37.58], [-12.36, 0.42, 36.72], [-16.62, 0.62, 36.72], [-12.36, 3.61, 36.7], [-16.61, 3.34, 36.7], [-11.43, 4.96, 36.17], [-15.68, 1.99, 36.18], [-13.29, 4.96, 36.18], [-9.01, 1.99, 36.18], [-12.36, 2.03, 35.61], [-16.62, 4.93, 35.61], [-10.41, 5.29, 34.44], [-10.03, 1.66, 34.44], [-14.32, 5.29, 34.44], [-14.66, 1.66, 34.44], [-16.66, 4.92, 33.34], [-12.31, 2.02, 33.34], [-8.99, 1.97, 32.65], [-13.2, 4.96, 32.88], [-15.78, 1.99, 32.89], [-11.41, 4.96, 32.73], [-16.61, 3.35, 32.29], [-12.37, 3.6, 32.3], [-16.61, 0.61, 32.28], [-12.36, 0.43, 32.27], [-9.64, 2.93, 31.26], [-13.89, 4.04, 31.62], [-15.08, 2.91, 31.62], [-11.02, 4.01, 31.28], [-15.09, 1.08, 31.6], [-11.01, 5.9, 31.27], [-9.63, 1.02, 31.26], [-13.89, 5.87, 31.6], [-8.22, 3.36, 30.25], [-12.64, 3.57, 30.53], [-16.35, 0.59, 30.51], [-12.62, 0.44, 30.49], [-15.36, 1.99, 30.14], [-11.85, 4.97, 29.99], [-9.19, 1.97, 29.86], [-13.62, 4.95, 30.14], [-8.64, 4.95, 29.17], [-13.31, 2.01, 29.47], [-10.77, 2.24, 28.7], [-10.8, 4.51, 28.51]], "relaxed_positions_A": [[-11.94, 0.98, 6.93], [-13.65, 5.9, 8.34], [-13.65, 1.97, 9.74], [-11.94, 0.98, 12.65], [-13.65, 0.0, 14.06], [-13.65, 1.97, 15.47], [-11.94, 0.98, 18.38], [-13.65, 0.0, 19.79], [-13.65, 1.97, 21.19], [-11.84, 0.89, 23.95], [-13.76, 0.14, 25.31], [-13.62, 2.04, 26.72], [-13.65, 3.93, 6.93], [-15.36, 2.94, 8.34], [-15.36, 4.92, 9.74], [-13.65, 3.94, 12.65], [-15.35, 2.96, 14.06], [-15.35, 4.93, 15.47], [-13.65, 3.94, 18.38], [-15.35, 2.96, 19.79], [-15.35, 4.93, 21.19], [-13.61, 4.02, 23.92], [-15.24, 3.1, 25.32], [-15.38, 5.0, 26.71], [-8.53, 0.98, 6.93], [-10.24, 5.9, 8.34], [-10.24, 1.97, 9.74], [-8.53, 0.98, 12.65], [-10.24, 0.0, 14.06], [-10.24, 1.97, 15.47], [-8.53, 0.98, 18.38], [-10.24, 0.0, 19.79], [-10.24, 1.97, 21.19], [-8.29, 1.04, 24.26], [-10.03, 5.8, 25.28], [-10.33, 1.89, 26.7], [-10.24, 3.93, 6.93], [-11.95, 2.94, 8.34], [-11.94, 4.92, 9.74], [-10.24, 3.94, 12.65], [-11.94, 2.96, 14.06], [-11.94, 4.93, 15.47], [-10.24, 3.94, 18.38], [-11.94, 2.96, 19.79], [-11.94, 4.93, 21.19], [-10.03, 3.86, 24.02], [-11.92, 2.88, 25.17], [-11.85, 4.9, 26.68], [-5.12, 0.98, 6.93], [-6.83, 5.9, 8.34], [-6.83, 1.97, 9.74], [-5.12, 0.98, 12.65], [-6.82, 0.0, 14.06], [-6.82, 1.97, 15.47], [-5.12, 0.98, 18.38], [-6.82, 0.0, 19.79], [-6.82, 1.97, 21.19], [-5.19, 1.15, 24.44], [-6.69, 0.17, 25.95], [-6.91, 2.03, 27.6], [-6.83, 3.93, 6.93], [-8.54, 2.94, 8.34], [-8.53, 4.92, 9.74], [-6.82, 3.94, 12.65], [-8.53, 2.96, 14.06], [-8.53, 4.93, 15.47], [-6.82, 3.94, 18.38], [-8.53, 2.96, 19.79], [-8.53, 4.93, 21.19], [-6.76, 4.09, 24.45], [-8.34, 2.93, 25.7], [-8.46, 4.95, 27.05], [-1.71, 0.98, 6.93], [-3.42, 5.9, 8.34], [-3.41, 1.97, 9.74], [-1.71, 0.98, 12.65], [-3.41, 0.0, 14.06], [-3.41, 1.97, 15.47], [-1.71, 0.98, 18.38], [-3.41, 0.0, 19.79], [-3.41, 1.97, 21.19], [-1.9, 0.97, 24.03], [-3.61, 0.01, 25.7], [-3.45, 2.02, 27.04], [-3.41, 3.93, 6.93], [-5.12, 2.94, 8.34], [-5.12, 4.92, 9.74], [-3.41, 3.94, 12.65], [-5.12, 2.96, 14.06], [-5.12, 4.93, 15.47], [-3.41, 3.94, 18.38], [-5.12, 2.96, 19.79], [-5.12, 4.93, 21.19], [-3.65, 4.02, 24.26], [-5.25, 3.12, 25.95], [-5.01, 4.99, 27.59], [-15.36, 0.98, 6.93], [-0.0, 5.9, 8.34], [-0.0, 1.97, 9.74], [-15.35, 0.98, 12.65], [0.0, 0.0, 14.06], [0.0, 1.97, 15.47], [-15.35, 0.98, 18.38], [0.0, 0.0, 19.79], [0.0, 1.97, 21.19], [-15.38, 1.06, 23.91], [-17.09, 5.88, 25.16], [-0.07, 1.97, 26.67], [-0.0, 3.93, 6.93], [-1.71, 2.94, 8.34], [-1.71, 4.92, 9.74], [-17.06, 3.94, 12.65], [-1.71, 2.96, 14.06], [-1.71, 4.93, 15.47], [-17.06, 3.94, 18.38], [-1.71, 2.96, 19.79], [-1.71, 4.93, 21.19], [-17.15, 3.89, 23.92], [-1.87, 2.94, 25.27], [-1.61, 4.97, 26.71], [-6.08, 2.09, 53.7], [-5.99, 4.44, 53.39], [-4.27, 1.98, 52.36], [-7.92, 4.97, 52.41], [-4.77, 4.92, 51.79], [-0.32, 2.03, 51.65], [-3.05, 4.93, 51.66], [-7.12, 2.03, 51.8], [-3.87, 0.42, 51.29], [-8.07, 0.62, 51.3], [-3.84, 3.53, 51.23], [-8.07, 3.42, 51.23], [-5.31, 5.88, 50.36], [-1.04, 1.07, 50.42], [-2.35, 5.9, 50.42], [-6.61, 1.05, 50.36], [-2.34, 4.01, 50.38], [-6.61, 2.93, 50.31], [-5.3, 4.0, 50.32], [-1.04, 2.93, 50.37], [-3.82, 0.43, 49.5], [-8.11, 0.6, 49.5], [-3.8, 3.6, 49.46], [-8.1, 3.34, 49.45], [-2.88, 4.97, 48.97], [-7.19, 1.97, 48.95], [-4.72, 4.96, 48.95], [-0.5, 1.98, 48.96], [-3.82, 2.02, 48.38], [-8.09, 4.92, 48.37], [-1.88, 5.28, 47.22], [-1.5, 1.66, 47.22], [-5.78, 5.28, 47.22], [-6.13, 1.66, 47.22], [-8.09, 4.92, 46.05], [-3.82, 2.02, 46.05], [-0.48, 1.98, 45.49], [-4.76, 4.95, 45.48], [-7.15, 1.99, 45.48], [-2.9, 4.96, 45.49], [-8.08, 3.34, 44.96], [-3.83, 3.6, 44.96], [-8.09, 0.62, 44.94], [-3.82, 0.41, 44.94], [-1.03, 2.93, 44.08], [-5.3, 4.01, 44.07], [-6.61, 2.93, 44.07], [-2.34, 4.01, 44.08], [-6.61, 1.06, 44.05], [-2.34, 5.88, 44.06], [-1.04, 1.06, 44.06], [-5.3, 5.88, 44.05], [-8.09, 3.37, 43.19], [-3.82, 3.57, 43.19], [-8.1, 0.65, 43.16], [-3.81, 0.38, 43.16], [-7.17, 2.0, 42.64], [-2.88, 4.94, 42.64], [-0.5, 2.0, 42.64], [-4.74, 4.94, 42.64], [-8.09, 4.98, 42.08], [-3.82, 1.97, 42.07], [-6.14, 2.33, 40.91], [-5.77, 4.61, 40.91], [-1.52, 2.33, 40.9], [-1.86, 4.61, 40.91], [-3.83, 1.97, 39.73], [-8.09, 4.98, 39.73], [-4.74, 4.94, 39.17], [-0.49, 2.0, 39.17], [-2.88, 4.95, 39.17], [-7.17, 2.0, 39.17], [-3.81, 0.38, 38.65], [-8.1, 0.65, 38.65], [-3.82, 3.57, 38.62], [-8.09, 3.37, 38.63], [-5.3, 5.88, 37.76], [-1.04, 1.06, 37.75], [-2.34, 5.88, 37.75], [-6.61, 1.06, 37.76], [-2.34, 4.01, 37.73], [-6.61, 2.93, 37.74], [-5.3, 4.01, 37.74], [-1.03, 2.93, 37.73], [-3.82, 0.42, 36.87], [-8.09, 0.62, 36.87], [-3.83, 3.61, 36.85], [-8.08, 3.34, 36.85], [-2.9, 4.96, 36.32], [-7.15, 1.99, 36.33], [-4.76, 4.96, 36.33], [-0.48, 1.98, 36.32], [-3.82, 2.02, 35.76], [-8.09, 4.92, 35.76], [-1.88, 5.28, 34.59], [-1.5, 1.66, 34.59], [-5.78, 5.28, 34.59], [-6.13, 1.66, 34.59], [-8.03, 4.92, 33.32], [-3.88, 2.03, 33.32], [-0.53, 2.0, 32.87], [-4.79, 4.97, 32.62], [-7.12, 1.97, 32.62], [-2.91, 4.96, 32.75], [-8.08, 3.35, 32.16], [-3.83, 3.59, 32.15], [-8.08, 0.59, 32.14], [-3.82, 0.44, 32.14], [-0.91, 2.92, 31.42], [-5.26, 4.02, 31.1], [-6.65, 2.94, 31.11], [-2.27, 4.0, 31.37], [-6.65, 1.05, 31.09], [-2.26, -0.0, 31.37], [-0.89, 1.04, 31.41], [-5.25, 5.9, 31.09], [-16.35, 3.38, 30.71], [-3.68, 3.57, 30.34], [-8.24, 0.6, 30.32], [-3.66, 0.44, 30.32], [-7.43, 2.0, 29.71], [-2.66, 4.96, 29.94], [-0.06, 1.96, 30.12], [-4.47, 4.96, 29.7], [-15.77, 4.95, 29.66], [-3.21, 2.0, 29.25], [-1.03, 2.38, 28.58], [-1.01, 4.68, 28.77], [-14.61, 2.09, 53.7], [-14.52, 4.44, 53.39], [-12.8, 1.98, 52.36], [-16.45, 4.97, 52.41], [-13.3, 4.92, 51.79], [-8.85, 2.03, 51.65], [-11.58, 4.93, 51.66], [-15.65, 2.03, 51.8], [-12.4, 0.42, 51.29], [-16.6, 0.62, 51.3], [-12.37, 3.53, 51.23], [-16.6, 3.42, 51.23], [-13.84, 5.88, 50.36], [-9.57, 1.07, 50.42], [-10.88, 5.9, 50.42], [-15.14, 1.05, 50.36], [-10.87, 4.01, 50.38], [-15.14, 2.93, 50.31], [-13.83, 4.0, 50.32], [-9.57, 2.93, 50.37], [-12.35, 0.43, 49.5], [-16.64, 0.6, 49.5], [-12.33, 3.6, 49.46], [-16.63, 3.34, 49.45], [-11.41, 4.97, 48.97], [-15.72, 1.97, 48.95], [-13.25, 4.96, 48.95], [-9.03, 1.98, 48.96], [-12.35, 2.02, 48.38], [-16.62, 4.92, 48.37], [-10.41, 5.28, 47.22], [-10.03, 1.66, 47.22], [-14.31, 5.28, 47.22], [-14.66, 1.66, 47.22], [-16.62, 4.92, 46.05], [-12.35, 2.02, 46.05], [-9.01, 1.98, 45.49], [-13.29, 4.95, 45.48], [-15.68, 1.99, 45.48], [-11.43, 4.96, 45.49], [-16.61, 3.34, 44.96], [-12.36, 3.6, 44.96], [-16.62, 0.62, 44.94], [-12.35, 0.41, 44.94], [-9.56, 2.93, 44.08], [-13.83, 4.01, 44.07], [-15.14, 2.93, 44.07], [-10.87, 4.01, 44.08], [-15.14, 1.06, 44.05], [-10.87, 5.88, 44.06], [-9.57, 1.06, 44.06], [-13.83, 5.88, 44.05], [-16.62, 3.37, 43.19], [-12.35, 3.57, 43.19], [-16.63, 0.65, 43.16], [-12.34, 0.38, 43.16], [-15.7, 2.0, 42.64], [-11.41, 4.94, 42.64], [-9.03, 2.0, 42.64], [-13.27, 4.94, 42.64], [-16.62, 4.98, 42.08], [-12.35, 1.97, 42.07], [-14.67, 2.33, 40.91], [-14.3, 4.61, 40.91], [-10.05, 2.33, 40.9], [-10.39, 4.61, 40.91], [-12.36, 1.97, 39.73], [-16.62, 4.98, 39.73], [-13.27, 4.94, 39.17], [-9.02, 2.0, 39.17], [-11.41, 4.95, 39.17], [-15.7, 2.0, 39.17], [-12.34, 0.38, 38.65], [-16.63, 0.65, 38.65], [-12.35, 3.57, 38.62], [-16.62, 3.37, 38.63], [-13.83, 5.88, 37.76], [-9.57, 1.06, 37.75], [-10.87, 5.88, 37.75], [-15.14, 1.06, 37.76], [-10.87, 4.01, 37.73], [-15.14, 2.93, 37.74], [-13.83, 4.01, 37.74], [-9.56, 2.93, 37.73], [-12.35, 0.42, 36.87], [-16.62, 0.62, 36.87], [-12.36, 3.61, 36.85], [-16.61, 3.34, 36.85], [-11.43, 4.96, 36.32], [-15.68, 1.99, 36.33], [-13.29, 4.96, 36.33], [-9.01, 1.98, 36.32], [-12.35, 2.02, 35.76], [-16.62, 4.92, 35.76], [-10.41, 5.28, 34.59], [-10.03, 1.66, 34.59], [-14.31, 5.28, 34.59], [-14.66, 1.66, 34.59], [-16.67, 4.93, 33.48], [-12.3, 2.0, 33.48], [-9.0, 1.97, 32.75], [-13.19, 4.93, 33.06], [-15.78, 2.01, 33.06], [-11.38, 4.94, 32.87], [-16.63, 3.35, 32.45], [-12.36, 3.58, 32.45], [-16.61, 0.63, 32.45], [-12.35, 0.4, 32.44], [-9.65, 2.93, 31.38], [-13.89, 4.03, 31.79], [-15.09, 2.92, 31.79], [-11.01, 4.0, 31.42], [-15.08, 1.08, 31.78], [-11.01, 5.88, 31.4], [-9.64, 1.02, 31.36], [-13.88, 5.86, 31.77], [-8.24, 3.38, 30.35], [-12.63, 3.55, 30.72], [-16.34, 0.59, 30.7], [-12.62, 0.42, 30.68], [-15.36, 1.99, 30.31], [-11.85, 4.95, 30.12], [-9.24, 1.98, 29.94], [-13.61, 4.94, 30.31], [-8.71, 4.94, 29.25], [-13.22, 1.99, 29.66], [-10.89, 2.21, 28.76], [-10.88, 4.51, 28.57]], "largest_force_eV_per_A": 0.028}, "notes_on_the_results": {"warnings": ["The slab of SiB₃ carries a field, by which its levels are put 0.42 eV higher at the interface than in its middle. The values are less sure for that.", "Alone, the slab of SiB₃ has states deep in its gap, as a face that isn't fully reconstructed does. Its bare levels, the dipole and the work may therefore be far from a real surface's, and so may the line-up where the crystals hardly bond.", "The joined cell has next to no gap in r²SCAN, so the offsets depend on how the states there are filled.", "Alone, the slab of SiB₃ has rearranged, moving an atom of Si by 1.6 Å. Its bare levels are that slab's, and the work is measured against it.", "The joined cell is the search's own, and wasn't started again from the lower bare film, so it may not be the lowest. A lower one would have a higher work, and could have another line-up and dipole.", "The comparison with measurements had each search's own bare slabs and joined cell, so it doesn't test a work that is found this way.", "The comparison with measurements had no search of the whole zone, and took every spin–orbit shift from r²SCAN, so it doesn't test how the edges of SiB₃ are found here."], "why_null": "Values of work_of_separation_J_per_m2 that aren't known to be sound are left out."}, "run_times": ["structure search with the learned potential PET-MAD and D3 (376 atoms): 1,951 s on 16 vCPUs (AMD EPYC).", "r²SCAN+rVV10 potentials and edges of a bulk crystal in our DFT code, 2 runs (3 to 32 atoms): 9 to 14 s each on 16 vCPUs (AMD EPYC, Intel Xeon).", "HSE06 band edges of a bulk crystal in our DFT code, 2 runs (3 to 32 atoms): 12 to 16 s each on 16 vCPUs (Intel Xeon).", "r²SCAN+rVV10 relaxation of a slab in our DFT code (376 atoms): 1,718 s on 60 vCPUs (Intel Xeon).", "r²SCAN+rVV10 single point of a slab in our DFT code (376 atoms): 277 s on 60 vCPUs (Intel Xeon).", "r²SCAN+rVV10 relaxation of a slab in our DFT code, 2 runs (120 to 256 atoms): 47 to 628 s each on 16 vCPUs (AMD EPYC, Intel Xeon).", "r²SCAN+rVV10 single point of a slab in our DFT code, 2 runs (120 to 256 atoms): 39 to 248 s each on 16 vCPUs (Intel Xeon).", "r²SCAN+rVV10 relaxation of the film that starts from the table's slab in our DFT code (256 atoms): 555 s on 16 vCPUs (Intel Xeon).", "r²SCAN+rVV10 single point of the film that starts from the table's slab in our DFT code (256 atoms): 138 s on 16 vCPUs (Intel Xeon).", "HSE06 band edges of TiS₂, at listed points and over the zone, in our DFT code (3 atoms): 8 s on 16 vCPUs (AMD EPYC).", "HSE06 band edges of SiB₃, at listed points and over the zone, in our DFT code (32 atoms): 24 s on 16 vCPUs (AMD EPYC)."]}